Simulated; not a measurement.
{"formula": "Rb3Al2As3", "space_group": "P2_1/m", "property": "effective masses", "method": {"name": "r²SCAN+rVV10 without spin–orbit coupling or phonons, as the bare bands' conductivity masses, averaged over each edge's carriers at 300 K", "program": "The DFT code and BoltzTraP2 26.3.1", "known_error": "In our tests against HSE06 with spin–orbit coupling, r²SCAN's mean masses were 8% off for the electrons of 12 semiconductors and 13% off for the holes of nine, which were mostly too light."}, "notes": ["A carrier's mass is the harmonic mean over directions.", "The distance to the next band is the least at one k-point, among the states within 0.1 eV of the edge.", "The remaining notes are on the crystal's structure and ground state.", "The gap in r²SCAN+rVV10 is typically 20 to 30% too narrow, by our tests."], "structure": {"cell": {"a": 7.77, "b": 5.963, "c": 10.647, "beta": 109.86}, "sites": [["Rb", "2e", 0.0285, 0.25, 0.1466], ["Rb", "2e", 0.3569, 0.25, 0.9383], ["Rb", "2e", 0.9592, 0.25, 0.5905], ["Al", "4f", 0.485, 0.0003, 0.3462], ["As", "2e", 0.3174, 0.25, 0.4645], ["As", "2e", 0.6724, 0.25, 0.2641], ["As", "2e", 0.7279, 0.25, 0.8187]], "relaxed_in": "r²SCAN+rVV10", "starting_structure": "a guess, made by putting other elements into another crystal's structure, and relaxing or resizing it with learned potentials"}, "values": {"electron_mass_mₑ": 0.34, "electron_masses_by_direction_mₑ": {"along b": 0.27, "at 8° from c": 0.29, "at 8° from the normal to the bc plane": 0.58}, "electron_density_of_states_mass_mₑ": 0.32, "effective_density_of_conduction_states_at_300_K_per_cm3": 4.5e+18, "conduction_bottom_at": "Γ", "distance_to_the_next_conduction_band_eV": 0.15, "hole_mass_mₑ": 1.4, "hole_masses_by_direction_mₑ": {"along b": 0.83, "along c": 1.1, "normal to the bc plane": 30}, "hole_density_of_states_mass_mₑ": 2.3, "effective_density_of_valence_states_at_300_K_per_cm3": 8.9e+19, "valence_top_at": "Γ", "distance_to_the_next_valence_band_eV": 0.17}, "ground_state": {"method": "r²SCAN+rVV10", "program": "dft", "energy_above_hull_meV_per_atom": 0, "magnetic_order": "none"}, "run_times": {"this_property": ["r²SCAN+rVV10 single point with band energies, 6 runs (16 atoms, 24 k-points): from 9 s (bands at 39 k-points) to 32 s (bands at 320 k-points) on 16 vCPUs, summing to 1.9 min.", "BoltzTraP2, band interpolation and Boltzmann transport (16 atoms, 7 bands, 779 irreducible k-points): 24 s on 4 vCPUs (AMD EPYC).", "Together these used 32 vCPU-minutes."]}}